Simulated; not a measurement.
{"material": "P6₃/mmc Tb(10-11) on I4/mmm Bi₂O₂Se(112)", "family": "metals on semiconductors and insulators", "design": {"substrate": "Bi2O2Se", "film": "Tb", "fit": 1}, "method": "Our DFT code. r²SCAN+rVV10 with PAW at 480 eV and a dipole correction, on two stoichiometric slabs that meet at one interface, in vacuum. A metal's slab is about 12 Å thick, and another's about 18 to 22 Å, or less in the densest crystals. The learned potential PET-MAD, with D3, thins the strained film, relaxes each slab's far face, and searches the placings of a few stored endings. It moves a magnetic metal, and some other magnets, only as a whole, and those thin as a usual metal does. For up to three pairs of endings, DFT then relaxes up to 6 Å on each side of the interface, with the rest of the film rigid, and the same atoms of each slab alone. The values are those of the pair with the highest work of separation less the cost of its two cuts, which is the potential's less what the bare slabs gain in DFT. Band edges are the unstrained bulk crystals' in HSE06, plus spin–orbit shifts from r²SCAN in VASP where an element is as heavy as Cu (in a magnet, only with Se, Br, Te or I). They are lined up by the atoms' potentials in each slab's middle, and followed to the interface along any field there. Where a metal's carriers enter r²SCAN's own bands, they are read just behind the relaxed atoms. The crystals were relaxed once beforehand in VASP's r²SCAN+rVV10, and PET-MAD ranked their faces.", "check_against_measurements": {"summary": "The barriers were compared with published measurements on 249 pairs, whatever face was measured and with a pair's two barriers related by its measured gap, and were 0.45 eV off for electrons and 0.53 for holes (root mean square), with the largest misses on wide gaps. Their differences between two substrates under one metal beat predicting none, though for electrons only narrowly without the gaps of over 5 eV, but those between two metals on one substrate didn't: they were 0.44 eV off against 0.38, though 70% of those measured at 0.2 eV or more had the right sign. The works were compared with those of 62 pairs, mostly from liquid drops on ceramics or glass and then raised by 28% (the median by which the solid metals' calculated surface energies exceed their liquids' measured surface tensions), and were 0.76 J/m² too high on average, most of all on nitrides, SiC and diamond, and their differences were worse than predicting none (1.04 against 0.54 J/m²). The dipole is unchecked. Where two metals' barriers were calculated to differ by 0.65 eV or more, the measured difference was typically a third of that, so a ranking of metals is the calculation's, and may not hold in real contacts. The 25 electron barriers that were calculated at 0.6 eV or less, with 1.5 eV or more for holes, were 0.5 eV too low on average. About a fifth of the library was added after this comparison: most of its magnets, ordered alloys and semimetals, every crystal of over 24 atoms, and those with Pr, Nd or a noble gas. Eleven electron barriers with those metals, seven of them Cr's, were then 0.77 eV off, or 0.43 without Cr on BN, which was 2.2 eV too low. Three more were stopped unfinished.", "properties": {"electron barrier": {"bar": "missed, with an error in a change of substrate of 0.63 eV, against a bar of 0.40 and 1.31 for predicting no change", "least_change_taken_as_resolved": "0.65 eV"}, "hole barrier": {"bar": "missed, with an error in a change of substrate of 0.80 eV, against a bar of 0.40 and 1.71 for predicting no change", "least_change_taken_as_resolved": "0.8 eV"}}, "failed": {"a barrier's change between two metals on one substrate": "an error of 0.44 eV, against a bar of 0.40 and 0.38 for predicting no change", "work of separation": "an error in a change of 1.04 J/m², against a bar of 0.45 and 0.54 for predicting no change"}}, "known_limit": "Against measurements of liquid metals on crystals with a gap, this method's works of separation did worse than predicting no change. They are those of ideal, clean faces, and can be many times the measured ones, above all on diamond, SiC and nitrides. Where our DFT code holds a lanthanide's 4f shell in the core, it uses pslibrary's PAW files with an added f projector. That projector was set by agreement with VASP, so a repeat in VASP isn't wholly independent. Our DFT code often warns that a k-mesh, which is shifted off Γ, lacks the crystal's symmetry. For 107 bulk crystals with that warning, the HSE06 gaps were within 0.1 eV of VASP's. Its effect on the slabs is untested.", "no_result": "In the learned potential PET-MAD the two crystals' atoms mix at once, so the search found no abrupt interface.", "run_times": ["r²SCAN+rVV10 potentials and edges of a bulk crystal in our DFT code (5 atoms): 5 s on 16 vCPUs (AMD EPYC).", "HSE06 band edges of a bulk crystal in our DFT code (5 atoms): 6 s on 16 vCPUs (AMD EPYC)."]}